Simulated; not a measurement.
{"formula": "K2Sn(AsO4)2", "space_group": "P-3", "property": "orbital make-up of the electronic states", "method": {"name": "r²SCAN, with Löwdin's projections of the states", "program": "our DFT code", "known_error": "In our tests on 61 crystals, our DFT code and VASP agreed within 0.05 eV on a centre and 1 point on a share nine times in ten, but another choice of orbitals often changes a share by 10 to 60% of itself, and typically moves a centre by 0.1 eV, or by 0.3 for an early metal's d and 0.7 for a metal's p."}, "notes": ["Our DFT code projects the states on free atoms' orbitals, made orthogonal by Löwdin's method, and our own script averages over energy, so counts and shares are approximate.", "A shell's centre is the mean energy of the middle 80% of its filled states, over all its element's atoms, and its marks are the means around their 10% and 90% points. Its count includes its share of the bonds, so a formally empty shell has one too.", "What a shell has below the lowest energy that is counted, as in the 2s bands of N, O and F, is left out, so its count can be short.", "Energies are from the valence-band top, and states are counted down to −12 eV, or −17 for K 3p, Sn 5s and As 4s. A shell may have gaps between its marks, so its centre is a mean and needn't be a level. Weight in a distant band can pull a mark far out, and the centre too.", "The shares of the highest filled and the lowest empty state are means over any states that are degenerate with them. Those within 0.3 eV can differ, since a flatter band nearby can outweigh that state.", "These states are calculated without spin–orbit coupling, which would split Sn 5p.", "The remaining notes are on the crystal's structure and ground state.", "The gap in r²SCAN is typically 20 to 30% too narrow, by our tests."], "caution": "Some of these results are doubtful; see the notes after them.", "values": {"filled_shells": {"K 3p": {"electrons_per_atom": 6.0, "centre_eV": -10.95, "lower_mark_eV": -11.0, "upper_mark_eV": -10.9}, "Sn 5s": {"electrons_per_atom": 0.6, "centre_eV": -6.98, "lower_mark_eV": -9.0, "upper_mark_eV": -2.9}, "Sn 5p": {"electrons_per_atom": 0.9, "centre_eV": -4.48, "lower_mark_eV": -7.7, "upper_mark_eV": -1.9}, "As 4s": {"electrons_per_atom": 0.5, "centre_eV": -8.02, "lower_mark_eV": -9.0, "upper_mark_eV": -5.6}, "As 4p": {"electrons_per_atom": 1.2, "centre_eV": -4.12, "lower_mark_eV": -6.0, "upper_mark_eV": -2.0}, "O 2p": {"electrons_per_atom": 5.0, "centre_eV": -1.84, "lower_mark_eV": -5.7, "upper_mark_eV": -0.2}}, "shares_within_0.3_eV_of_the_valence_band_top_percent": {"O 2p": 97, "As 4p": 1, "the rest": 2}, "shares_within_0.3_eV_of_the_conduction_band_bottom_percent": {"O 2p": 23, "Sn 5s": 20, "As 4s": 14, "As 4p": 1, "the rest": 42}, "shares_of_the_highest_filled_state_percent": {"O 2p": 98, "the rest": 1}, "shares_of_the_lowest_empty_state_percent": {"O 2p": 21, "Sn 5s": 19, "As 4s": 13, "As 4p": 1, "the rest": 46}}, "structure": {"cell": {"a": 5.128, "c": 9.375}, "sites": [["K", "2d", "1/3", "2/3", 0.3578], ["Sn", "1a", 0, 0, 0], ["As", "2d", "1/3", "2/3", 0.8148], ["O", "2d", "1/3", "2/3", 0.6374], ["O", "6g", 0.0336, 0.3382, 0.8706]], "relaxed_in": "r²SCAN", "starting_structure": "a guess, made by putting other elements into another crystal's structure, and relaxing or resizing it with learned potentials"}, "ground_state": {"method": "r²SCAN", "program": "our DFT code", "energy_above_hull_meV_per_atom": 0, "magnetic_order": "none"}, "notes_on_the_results": {"notes": ["The highest energy at which K 3p holds most of the states is −10.83 eV, and the next band begins 1.45 eV above that.", "The rest of the states lies in shells that aren't named, such as most elements' outer s, or in no orbital, as between the atoms. At the conduction-band bottom it is so large that the named shells are a poor description. Most metals' empty p shells aren't projected on, so their neighbours' counts and shares take in part of that weight."]}, "run_times": {"this_property": ["Our DFT code, r²SCAN single point with density of states (13 atoms, 108 k-points, 1,014-point k-mesh for the density of states): 26 s on 16 vCPUs (Intel Xeon)."]}}